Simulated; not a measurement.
{"reaction": "SiH3N(CH3)2 + Cl → SiH2N(CH3)2 + HCl", "what": "Abstraction in the gas: Cl takes H from Si.", "about": "One reaction of two uncharged molecules in the gas. The first is a precursor for atomic layer or chemical vapour deposition, a fragment of one or the product of its earlier exchanges, and the other a co-reactant, etchant, by-product or radical that it may meet. Such reactions run where doses overlap, and are only analogues of those on a surface. The reaction was listed by rule, so the same pair may react faster in another way, and its molecules may never have been made. Each is taken as a monomer, though some, such as BH3 and many of Al's, dimerise. Formulas show which atoms are joined, and no multiple bonds.", "method": {"program": "PySCF 2.15.1, in Gaussian basis sets with density fitting. Elements beyond Kr have scalar-relativistic core potentials, and lighter ones no relativity.", "search": "The learned potential OrbMol-v2 searched each molecule's shapes, conformers and spins. It sought the path from random guesses with the bonds half made, and by drawing the free molecules together, and followed each saddle down on both sides. Isomers of one complex are taken to interconvert freely.", "structures": "The lowest few forms of each molecule and the lowest path's saddles were relaxed in ωB97X-D3(BJ), in def2-TZVP with def2-SVP on C and H. So were that path's intermediates, and the reactants' complex and the deepest one where the potential binds them by over 34 kJ/mol, in one whole spin. That functional also gave the harmonic vibrations (by finite differences), the dipoles, the Mayer bond orders and the Hirshfeld charges, whose free atoms are spherical, spin-restricted Hartree–Fock ones.", "energies": "Single points on those structures in def2-TZVPD, with no counterpoise correction. ωB97M-V is the main method, and each molecule has the spin that is lowest in it. Open shells are unrestricted, and so is a singlet saddle, pair's complex or molecule with a partly filled d shell, where ωB97X-D3(BJ) finds that lower. Those states were tested for stability only in that functional, from which the others start. The d⁰ molecules of Cr, Ru and Os were tested too, unless a doubt says otherwise, but are taken as open shells only where all four functionals prefer that by 8 kJ/mol or more, since exact exchange favours it. Other singlet molecules are restricted and untested. r²SCAN has no exact exchange, and usually puts barriers too low. Spin–orbit coupling is left out, but for the levels of free O, OH and halogen atoms, which are from separate first-order PBE0 runs in our DFT code.", "CCSD(T)": "On restricted Hartree–Fock orbitals with a frozen core, in def2-TZVPP, plus MP2's change on going to def2-QZVPP. It isn't extrapolated to a complete basis. Transition metals' outer s and p shells, and the d shells of Ga to Br and In to I, are correlated in these valence bases with no counterpoise correction, which overbinds their saddles and complexes (by up to 26 kJ/mol, or 39%, in a few tests in MP2).", "thermal_terms": "Ideal gases at 1 bar, of rigid rotors with unscaled harmonic vibrations, each in one conformer. The entropy of modes under about 100 cm⁻¹ is damped by Grimme's formula. All the methods share these terms."}, "known_errors": ["Against measurements on small molecules, ωB97M-V missed three of our five marks. Its reaction enthalpies are off by 7 kJ/mol on average (8%) in 27 cases with no transition metal, which passed, and by 20 (24%) in 14 with one, which missed. Its 16 rates of abstraction are off threefold on average, which passed. Its 12 other rates are off twentyfold, and their changes between like cases by 106%, which missed. The worst are its only two of transition metals: Ti(NMe2)4 with NH3 is ten million times too slow, for no known reason, and Fe(CO)4 with H2, which changes spin, 20,000 times too fast. Its 20 activation energies are off by 7 kJ/mol (42%), which missed. In that order CCSD(T), which lacks that Ti case, is off by 6%, 16%, elevenfold, eightfold and 21%. Four more cases have no calculated rate. Nearly all the rates are of silanes and germanes, and none is of Mo, W, Ru, Rh or Ir, nor of an exchange between centres, a silylation, an addition to an oxo or a transfer of O.", "In 47 random cases with a rate, most of them small, a separate search from other random starts gave one over ten times higher in 1 (2%), by 300,000 times, and over ten times lower in 2.", "DFT refines only the potential's lowest saddle for a stage, unless that fails. "], "molecules": {"SiH3N(CH3)2": {"spin": "singlet", "reacting_bonds": ["Si–H 1.49 Å, order 0.95"], "charges_e": ["Si +0.34"], "dipole_D": 1.06, "symmetry_number": 1}, "Cl": {"spin": "doublet", "dipole_D": 0.0, "symmetry_number": 1}, "SiH2N(CH3)2": {"spin": "doublet", "dipole_D": 1.64, "symmetry_number": 1}, "HCl": {"spin": "singlet", "reacting_bonds": ["Cl–H 1.28 Å, order 0.99"], "charges_e": ["Cl -0.13"], "dipole_D": 1.26, "symmetry_number": 1}}, "reaction_enthalpy_at_298_K_kJ_mol": {"ωB97M-V": -56.4, "PW6B95-D3(BJ)": -64.5, "PBE0-D3(BJ)": -70.7, "r²SCAN-D4": -75.4, "CCSD(T)": -54.3, "range": "21.1 kJ/mol, 33% of their mean size", "signs": "agree"}, "of_which_zero_point_kJ_mol": -7.1, "reaction_entropy_at_298_K_J_mol_K": 21.9, "ωB97M-V_reaction_free_energy_at_1_bar_kJ_mol": {"100 °C": -64.8, "200 °C": -67.2, "300 °C": -69.6, "400 °C": -72.0}, "paths": [{"whole_spin": "doublet", "tries": 336, "path": "The lowest found, which DFT didn't confirm whole, so it has no rate. A lower one may exist.", "stages": [{"no_saddle_in_DFT": "The potential has one between the reactants' complex and the products' complex. DFT converged no saddle from it.", "electronic_energy_of_the_potentials_saddle_over_the_free_reactants_kJ_mol": {"ωB97M-V": -3.0, "PW6B95-D3(BJ)": -12.3, "PBE0-D3(BJ)": -9.5, "r²SCAN-D4": -2.6, "range": "9.7 kJ/mol, of values near zero", "signs": "agree"}}], "lowest_complexes_found": [{"what": "the reactants' complex", "enthalpy_over_the_free_reactants_at_298_K_kJ_mol": {"ωB97M-V": -83.5, "PW6B95-D3(BJ)": -93.5, "PBE0-D3(BJ)": -96.4, "r²SCAN-D4": -111.7, "range": "28.2 kJ/mol, 29% of their mean size", "signs": "agree"}, "entropy_at_298_K_J_mol_K": -121.2, "parting": ["Si–H 1.47 Å, order 0.96"], "forming": ["Cl–H 3.08 Å, order 0.00"], "other_bonds_between_the_two": ["N–Cl 2.40 Å, order 0.41", "Si–Cl 2.95 Å, order 0.14"], "charge_on_the_first_reactants_atoms_e": 0.26, "spin_on_them": 0.48}]}], "run_times": ["search over shapes, conformers and spins, with the learned potential OrbMol-v2, 3 runs (2 to 13 atoms): 10 to 23 s each on 4 vCPUs (AMD EPYC).", "ωB97X-D3(BJ) relaxations and vibrations, and single points in four functionals, in PySCF, 4 runs (1 to 13 atoms): 4 to 444 s each on 4 vCPUs (AMD EPYC).", "search for a reaction's path, with the learned potential OrbMol-v2, 2 runs (14 atoms): 559 to 999 s each on 16 vCPUs (AMD EPYC).", "ωB97X-D3(BJ) saddle search and vibrations, and single points in four functionals, in PySCF (14 atoms): 3,212 s on 8 vCPUs (AMD EPYC).", "ωB97X-D3(BJ) relaxation of a complex, its vibrations, and single points in four functionals, in PySCF (14 atoms): 590 s on 8 vCPUs (AMD EPYC).", "CCSD(T) in a triple-zeta basis, and MP2 in that and a quadruple-zeta one, in PySCF, 2 runs (12 to 13 atoms): 349 to 1,318 s each on 8 vCPUs (AMD EPYC, Intel Xeon).", "CCSD(T) in a triple-zeta basis, and MP2 in that and a quadruple-zeta one, in PySCF, 2 runs (1 to 2 atoms): 4 s each on 4 vCPUs (AMD EPYC)."]}